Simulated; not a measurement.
{"material": "Cc Cu₂SnS₃(010) on Fm-3m SrO(100)", "family": "junctions of semiconductors and insulators", "design": {"substrate": "SrO", "film": "Cu2SnS3", "fit": 1}, "method": "One abrupt interface between two stoichiometric slabs in vacuum, at 0 K, with the film strained to the substrate. Indices are on the axes of each space group's standard setting. Each crystal was relaxed beforehand in r²SCAN+rVV10 in VASP. The learned potential PET-MAD ranked its faces and endings, and with D3 chose the arrangement, and but for magnetic metals and some other magnets set the film's thinning and inner displacements and each slab's far face, which DFT holds as they are. r²SCAN+rVV10 in our DFT code (PAW, 480 eV, dipole correction) relaxed up to 6 Å on each side of the interface, and the same atoms of each slab alone, for up to three pairs of endings. The values are those of the pair with the highest work of separation less the cost of its two cuts, which is the potential's less what the bare slabs gain in DFT. Band edges are those of the unstrained bulk crystals in HSE06, plus any spin–orbit shift from r²SCAN in VASP, lined up by the atoms' potentials in each slab's middle, and followed to the interface along any field there.", "check_against_measurements": {"summary": "The valence offsets were compared with published measurements on 103 pairs, whatever face was measured, and the conduction offsets on 40, many of them derived from measured gaps. They were 0.91 and 0.93 eV off (root mean square). Half of the valence offsets were within 0.38 eV, but 19 missed by over 1 eV, and the worst by 3.9 eV. Sorted afterwards, those with a face that is said to be made neutral by a partly filled plane, or with a warning of a field, did no better than predicting no change, and those with a gap of over 6 eV were about 1.2 eV off. The work and the dipole are unchecked. About a fifth of the library was added after this comparison: most of its magnets, ordered alloys and semimetals, every crystal of over 24 atoms, and those with Pr, Nd or a noble gas.", "properties": {"valence offset": {"bar": "missed, with a mean error in a change of 0.92 eV, against a bar of 0.35 and 1.76 for predicting no change", "least_change_taken_as_resolved": "0.95 eV"}, "conduction offset": {"bar": "missed, with a mean error in a change of 0.70 eV, against a bar of 0.35 and 1.42 for predicting no change", "least_change_taken_as_resolved": "0.95 eV"}}}, "known_limit": "Our DFT code often warns that a k-mesh, which is shifted off Γ, lacks the crystal's symmetry. For 107 bulk crystals with that warning, the HSE06 gaps were within 0.1 eV of VASP's. Its effect on the slabs is untested.", "warnings": ["Nothing tests how far the two crystals would react in time, or whether this interface could be grown. Other faces, endings or oxygen contents can give very different values."], "caution": "Some of these results are doubtful; see the notes after them.", "substrate": {"formula": "SrO", "space_group": "Fm-3m", "lattice_lengths_A": [5.149, 5.149, 5.149], "face": "(100)", "cells_in_the_ending": 1, "outer_planes_before_relaxing": "SrO, SrO at 2.6 Å", "on_the_relaxed_bare_face": "each element's outermost atom lies at a depth of 0.0 Å for Sr and 0.1 Å for O", "hse06_gap_eV": 4.77, "r2scan_rvv10_gap_without_spin_orbit_coupling_eV": 3.75, "spin_orbit_coupling_included": true, "bare_ionisation_energy_eV": 4.81, "bare_electron_affinity_eV": 0.04}, "film": {"formula": "Cu2SnS3", "space_group": "Cc", "lattice_lengths_A": [6.613, 11.466, 6.634], "face": "(010)", "cells_in_the_ending": 1, "outer_planes_before_relaxing": "CuSnS₂, Cu₂S₂ at 1.9 Å", "on_the_relaxed_bare_face": "each element's outermost atom lies at a depth of 0.0 Å for S, 0.8 Å for Cu and 0.8 Å for Sn", "note": "The lattice lengths are the unstrained crystal's, and the bare levels the strained film's.", "hse06_gap_eV": 0.6, "r2scan_rvv10_gap_without_spin_orbit_coupling_eV": 0.04, "spin_orbit_coupling_included": true, "bare_ionisation_energy_eV": 5.62, "bare_electron_affinity_eV": 5.02}, "fit": "2 cells of Cu₂SnS₃(010) on 6 of SrO(100), with [101] along [011], in 79.5 Å² and 180 atoms; the film is strained by +0.9% and −4.7% in the plane and +1.1% along its normal", "values": {"valence_offset_eV": 1.01, "conduction_offset_eV": -3.16, "work_of_separation_J_per_m2": 0.86, "shortest_distance_across_A": 2.0, "interface_dipole_eV": 1.82, "alignment": "straddling (type I), with the lower conduction edge in Cu₂SnS₃ and the higher valence edge in Cu₂SnS₃"}, "standard_errors": {}, "definitions": {"valence_offset_eV": "The film's valence edge less the substrate's.", "conduction_offset_eV": "The film's conduction edge less the substrate's.", "work_of_separation_J_per_m2": "The energy to part the interface into two relaxed slabs, with the film still strained.", "shortest_distance_across_A": "The shortest distance between an atom of the substrate and one of the film.", "interface_dipole_eV": "How far joining raises the film's levels against the substrate's, from where a common vacuum level puts them."}, "search": ["the learned potential PET-MAD, with D3's dispersion, relaxed 32 placings of 2 pairs of endings, and has a work of separation of 0.95 J/m² for this one", "SrO ends, before relaxing and in one cell of its face, in SrO, SrO at 2.6 Å", "Cu₂SnS₃ ends, before relaxing and in one cell of its face, in CuSnS₂, Cu₂S₂ at 1.9 Å"], "other_endings": ["in the same DFT with Cu₂SnS₃ ending in CuS, CuSnS₂ at 2.0 Å (the cut goes through a plane of Cu₂S₂, and leaves it partly filled, with CuS), which ranks 0.38 J/m² behind: valence offset +1.30 eV, conduction offset −2.87 eV, dipole +2.28 eV and work of separation 0.57 J/m², with a bare ionisation energy of 5.79 eV for Cu₂SnS₃ and Cu–O nearest across (its joined cell's furthest atom, of Cu, moved 2.00 Å; less sure, for a rearranged joined cell and the start of a reaction or of mixing)"], "bonding": "shortest distance across 2.00 Å (Sn–O, the film's atom first); contacts within 1.17 times their covalent radii and 0.7 Å of both atoms' shortest: Sn–O 1.3 per nm² at 2.00 Å, S–Sr 5.0 per nm² at 2.99–3.14 Å, Sn–Sr 2.5 per nm² at 3.48–3.50 Å", "structure": {"cell_A": [[7.282, 0.0, 0.0], [0.0, 10.922, 0.0], [0.0, 0.0, 53.76]], "symbols": "Sr O Sr O Sr O Sr O Sr O Sr O Sr O Sr O Sr O Sr O Sr O Sr O Sr O Sr O Sr O Sr O Sr O Sr O Sr O Sr O Sr O Sr O Sr O Sr O Sr O Sr O Sr O Sr O Sr O Sr O Sr O Sr O Sr O Sr O Sr O Sr O Sr O Sr O Sr O Sr O Sr O Sr O Cu S S Sn S Cu Cu S Sn S S Cu Cu S S Sn S Cu Cu S Sn S S Cu Cu S S Sn S Cu Cu S Sn S S Cu Cu S S Sn S Cu Cu S Sn S S Cu Cu S S Sn S Cu Cu S Sn S S Cu Cu S S Sn S Cu Cu S Sn S S Cu Cu S S Sn S Cu Cu S Sn S S Cu Cu S S Sn S Cu Cu S Sn S S Cu", "substrate_atoms": 84, "positions_from_the_learned_potential_A": [[7.28, 0.0, 7.04], [1.82, 1.82, 7.11], [1.82, 1.82, 9.59], [7.28, 0.0, 9.59], [0.0, 0.0, 12.17], [1.82, 1.82, 12.17], [1.82, 1.82, 14.75], [0.0, 0.0, 14.75], [0.0, 0.0, 17.32], [1.82, 1.82, 17.32], [1.82, 1.84, 19.92], [7.28, 0.0, 19.86], [0.03, 0.01, 22.52], [1.83, 1.85, 22.3], [7.28, 3.64, 7.04], [1.82, 5.46, 7.11], [1.82, 5.46, 9.59], [7.28, 3.64, 9.59], [-0.0, 3.64, 12.17], [1.82, 5.46, 12.17], [1.82, 5.46, 14.75], [-0.0, 3.64, 14.75], [-0.0, 3.64, 17.32], [1.82, 5.46, 17.32], [1.82, 5.45, 19.82], [0.04, 3.69, 19.9], [7.22, 3.53, 22.7], [1.83, 5.43, 23.44], [7.28, 7.28, 7.04], [1.82, 9.1, 7.11], [1.82, 9.1, 9.59], [7.28, 7.28, 9.59], [-0.0, 7.28, 12.17], [1.82, 9.1, 12.17], [1.82, 9.1, 14.75], [-0.0, 7.28, 14.75], [-0.0, 7.28, 17.32], [1.82, 9.1, 17.32], [1.82, 9.11, 19.91], [0.04, 7.24, 19.9], [7.2, 7.38, 22.52], [1.82, 9.09, 22.32], [3.64, 0.0, 7.04], [5.46, 1.82, 7.11], [5.46, 1.82, 9.59], [3.64, 0.0, 9.59], [3.64, -0.0, 12.17], [5.46, 1.82, 12.17], [5.46, 1.82, 14.75], [3.64, -0.0, 14.75], [3.64, -0.0, 17.32], [5.46, 1.82, 17.32], [5.46, 1.83, 19.92], [3.65, 10.92, 19.86], [3.62, 0.01, 22.52], [5.46, 1.82, 22.32], [3.64, 3.64, 7.04], [5.46, 5.46, 7.11], [5.46, 5.46, 9.59], [3.64, 3.64, 9.59], [3.64, 3.64, 12.17], [5.46, 5.46, 12.17], [5.46, 5.46, 14.75], [3.64, 3.64, 14.75], [3.64, 3.64, 17.32], [5.46, 5.46, 17.32], [5.46, 5.43, 19.97], [3.61, 3.69, 19.89], [3.7, 3.52, 22.72], [5.47, 5.42, 22.4], [3.64, 7.28, 7.04], [5.46, 9.1, 7.11], [5.46, 9.1, 9.59], [3.64, 7.28, 9.59], [3.64, 7.28, 12.17], [5.46, 9.1, 12.17], [5.46, 9.1, 14.75], [3.64, 7.28, 14.75], [3.64, 7.28, 17.32], [5.46, 9.1, 17.32], [5.46, 9.13, 19.88], [3.61, 7.24, 19.9], [3.73, 7.39, 22.52], [5.47, 9.09, 22.27], [0.01, 9.21, 46.07], [1.78, 10.32, 46.69], [5.52, 10.33, 46.7], [3.66, 8.74, 46.72], [3.65, 1.89, 44.85], [5.42, 6.04, 44.81], [1.88, 6.02, 44.79], [3.64, 7.41, 44.58], [7.17, 8.77, 42.92], [1.92, 10.2, 42.86], [5.35, 10.31, 42.8], [3.7, 8.74, 42.79], [1.88, 6.01, 40.9], [3.53, 7.57, 40.85], [3.74, 2.0, 40.8], [5.35, 6.04, 40.76], [5.45, 10.12, 39.08], [3.62, 8.79, 38.94], [3.63, 3.32, 38.94], [1.81, 10.13, 38.8], [5.35, 0.58, 37.12], [3.74, 7.46, 37.08], [3.54, 2.11, 37.03], [1.88, 0.55, 36.98], [0.06, 8.74, 35.1], [1.71, 10.31, 35.05], [5.56, 10.19, 35.0], [3.53, 8.77, 34.96], [3.63, 1.93, 33.29], [5.44, 6.05, 33.14], [1.81, 6.05, 33.14], [3.63, 7.4, 33.0], [7.17, 8.77, 31.33], [1.92, 10.19, 31.28], [5.36, 10.3, 31.23], [3.7, 8.74, 31.18], [1.88, 5.94, 29.21], [3.51, 7.53, 29.3], [3.74, 2.03, 29.21], [5.35, 6.02, 29.14], [5.47, 10.16, 27.62], [3.71, 8.78, 27.41], [3.59, 3.27, 27.25], [1.84, 10.07, 27.27], [5.47, 0.28, 25.38], [3.72, 7.6, 25.47], [3.65, 2.0, 25.42], [1.82, 0.96, 25.98], [3.65, 3.75, 46.07], [5.42, 4.86, 46.69], [1.88, 4.87, 46.7], [0.02, 3.28, 46.72], [0.01, 7.35, 44.85], [1.78, 0.58, 44.81], [5.52, 0.56, 44.79], [0.0, 1.95, 44.58], [3.53, 3.31, 42.92], [5.56, 4.74, 42.86], [1.71, 4.84, 42.8], [0.06, 3.28, 42.79], [5.52, 0.55, 40.9], [7.17, 2.11, 40.85], [0.1, 7.46, 40.8], [1.71, 0.58, 40.76], [1.81, 4.66, 39.08], [7.27, 3.32, 38.94], [7.27, 8.78, 38.94], [5.45, 4.67, 38.8], [1.71, 6.04, 37.12], [0.1, 2.0, 37.08], [7.18, 7.57, 37.03], [5.52, 6.01, 36.98], [3.7, 3.28, 35.1], [5.35, 4.84, 35.05], [1.92, 4.73, 35.0], [7.17, 3.31, 34.96], [7.27, 7.39, 33.29], [1.8, 0.59, 33.14], [5.45, 0.59, 33.14], [7.27, 1.93, 33.0], [3.53, 3.31, 31.33], [5.56, 4.73, 31.28], [1.71, 4.84, 31.23], [0.06, 3.28, 31.18], [5.54, 0.63, 29.35], [7.2, 2.15, 29.27], [0.12, 7.42, 29.24], [1.71, 0.59, 29.17], [1.82, 4.67, 27.35], [0.05, 3.25, 27.26], [7.24, 8.8, 27.39], [5.47, 4.56, 27.24], [1.84, 6.09, 25.34], [7.28, 2.01, 25.39], [7.23, 7.59, 25.48], [5.47, 6.35, 25.97]], "relaxed_positions_A": [[7.28, 0.0, 7.04], [1.82, 1.82, 7.11], [1.82, 1.82, 9.59], [7.28, 0.0, 9.59], [0.0, 0.0, 12.17], [1.82, 1.82, 12.17], [1.82, 1.82, 14.75], [0.0, 0.0, 14.75], [0.0, 0.0, 17.32], [1.82, 1.82, 17.32], [1.82, 1.84, 19.89], [7.27, -0.0, 19.89], [0.04, -0.0, 22.46], [1.82, 1.83, 22.29], [7.28, 3.64, 7.04], [1.82, 5.46, 7.11], [1.82, 5.46, 9.59], [7.28, 3.64, 9.59], [0.0, 3.64, 12.17], [1.82, 5.46, 12.17], [1.82, 5.46, 14.75], [0.0, 3.64, 14.75], [0.0, 3.64, 17.32], [1.82, 5.46, 17.32], [1.82, 5.45, 19.8], [0.04, 3.68, 19.95], [7.23, 3.53, 22.63], [1.82, 5.43, 23.43], [7.28, 7.28, 7.04], [1.82, 9.1, 7.11], [1.82, 9.1, 9.59], [7.28, 7.28, 9.59], [0.0, 7.28, 12.17], [1.82, 9.1, 12.17], [1.82, 9.1, 14.75], [0.0, 7.28, 14.75], [0.0, 7.28, 17.32], [1.82, 9.1, 17.32], [1.82, 9.1, 19.88], [0.03, 7.24, 19.93], [7.2, 7.38, 22.49], [1.82, 9.07, 22.31], [3.64, 0.0, 7.04], [5.46, 1.82, 7.11], [5.46, 1.82, 9.59], [3.64, 0.0, 9.59], [3.64, 0.0, 12.17], [5.46, 1.82, 12.17], [5.46, 1.82, 14.75], [3.64, 0.0, 14.75], [3.64, 0.0, 17.32], [5.46, 1.82, 17.32], [5.46, 1.83, 19.9], [3.66, 10.92, 19.89], [3.61, -0.0, 22.46], [5.46, 1.8, 22.35], [3.64, 3.64, 7.04], [5.46, 5.46, 7.11], [5.46, 5.46, 9.59], [3.64, 3.64, 9.59], [3.64, 3.64, 12.17], [5.46, 5.46, 12.17], [5.46, 5.46, 14.75], [3.64, 3.64, 14.75], [3.64, 3.64, 17.32], [5.46, 5.46, 17.32], [5.46, 5.44, 19.95], [3.61, 3.68, 19.95], [3.7, 3.53, 22.63], [5.46, 5.43, 22.39], [3.64, 7.28, 7.04], [5.46, 9.1, 7.11], [5.46, 9.1, 9.59], [3.64, 7.28, 9.59], [3.64, 7.28, 12.17], [5.46, 9.1, 12.17], [5.46, 9.1, 14.75], [3.64, 7.28, 14.75], [3.64, 7.28, 17.32], [5.46, 9.1, 17.32], [5.46, 9.12, 19.86], [3.61, 7.24, 19.93], [3.73, 7.38, 22.49], [5.46, 9.1, 22.28], [-0.02, 9.18, 46.08], [1.76, 10.29, 46.7], [5.5, 10.3, 46.71], [3.64, 8.71, 46.73], [3.63, 1.86, 44.86], [5.39, 6.01, 44.82], [1.85, 5.99, 44.8], [3.62, 7.38, 44.59], [7.14, 8.74, 42.93], [1.9, 10.17, 42.87], [5.32, 10.27, 42.81], [3.68, 8.71, 42.8], [1.85, 5.98, 40.91], [3.51, 7.54, 40.86], [3.72, 1.96, 40.81], [5.32, 6.01, 40.77], [5.42, 10.09, 39.09], [3.6, 8.75, 38.95], [3.6, 3.29, 38.95], [1.78, 10.09, 38.81], [5.32, 0.55, 37.13], [3.72, 7.43, 37.09], [3.51, 2.08, 37.04], [1.86, 0.52, 36.99], [0.03, 8.71, 35.11], [1.69, 10.27, 35.06], [5.54, 10.16, 35.01], [3.5, 8.74, 34.97], [3.6, 1.9, 33.3], [5.42, 6.02, 33.15], [1.78, 6.02, 33.15], [3.6, 7.36, 33.01], [7.14, 8.74, 31.34], [1.9, 10.16, 31.29], [5.33, 10.27, 31.24], [3.68, 8.71, 31.19], [1.87, 5.94, 29.22], [3.5, 7.53, 29.29], [3.72, 2.0, 29.21], [5.33, 6.01, 29.16], [5.48, 10.19, 27.57], [3.73, 8.78, 27.39], [3.61, 3.29, 27.3], [1.85, 10.05, 27.24], [5.48, 0.44, 25.38], [3.71, 7.58, 25.47], [3.62, 2.07, 25.41], [1.83, 0.98, 26.02], [3.62, 3.72, 46.08], [5.4, 4.83, 46.7], [1.86, 4.84, 46.71], [-0.0, 3.25, 46.73], [-0.01, 7.32, 44.86], [1.75, 0.55, 44.82], [5.49, 0.53, 44.8], [-0.02, 1.92, 44.59], [3.5, 3.28, 42.93], [5.54, 4.71, 42.87], [1.68, 4.81, 42.81], [0.03, 3.25, 42.8], [5.49, 0.52, 40.91], [7.15, 2.08, 40.86], [0.08, 7.43, 40.81], [1.68, 0.55, 40.77], [1.78, 4.63, 39.09], [7.24, 3.29, 38.95], [7.24, 8.75, 38.95], [5.42, 4.63, 38.81], [1.68, 6.01, 37.13], [0.08, 1.97, 37.09], [7.15, 7.54, 37.04], [5.5, 5.98, 36.99], [3.67, 3.25, 35.11], [5.33, 4.81, 35.06], [1.9, 4.7, 35.01], [7.14, 3.28, 34.97], [7.24, 7.36, 33.3], [1.78, 0.56, 33.15], [5.42, 0.56, 33.15], [7.24, 1.9, 33.01], [3.5, 3.28, 31.34], [5.54, 4.7, 31.29], [1.69, 4.81, 31.24], [0.04, 3.25, 31.19], [5.52, 0.6, 29.38], [7.18, 2.11, 29.27], [0.1, 7.41, 29.23], [1.7, 0.54, 29.17], [1.82, 4.67, 27.35], [0.06, 3.26, 27.31], [7.24, 8.8, 27.38], [5.48, 4.55, 27.24], [1.83, 6.08, 25.32], [7.32, 2.09, 25.4], [7.22, 7.57, 25.48], [5.46, 6.34, 25.97]], "largest_force_eV_per_A": 0.04}, "notes_on_the_results": {"warnings": ["Alone, the slab of Cu₂SnS₃ has states deep in its gap, as a face that isn't fully reconstructed does. Its bare levels, the dipole and the work may therefore be far from a real surface's, and so may the line-up where the crystals hardly bond.", "r²SCAN all but closes Cu₂SnS₃'s gap, so its edges are less sure.", "The joined cell has next to no gap in r²SCAN, so the offsets depend on how the states there are filled."]}, "run_times": ["structure search with the learned potential PET-MAD and D3 (180 atoms): 287 s on 16 vCPUs (AMD EPYC).", "r²SCAN+rVV10 potentials and edges of a bulk crystal in our DFT code, 2 runs (2 to 12 atoms): 6 to 27 s each on 16 vCPUs (Intel Xeon).", "HSE06 band edges of a bulk crystal in our DFT code, 2 runs (2 to 12 atoms): 6 to 27 s each on 16 vCPUs (AMD EPYC, Intel Xeon).", "r²SCAN+rVV10 relaxation of a slab in our DFT code, 5 runs (84 to 180 atoms): 48 to 2,230 s each on 16 vCPUs (AMD EPYC, Intel Xeon).", "r²SCAN+rVV10 single point of a slab in our DFT code, 5 runs (84 to 180 atoms): 36 to 385 s each on 16 vCPUs (AMD EPYC, Intel Xeon)."]}